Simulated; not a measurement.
{"formula": "La13Gd3O24", "space_group": "P1", "property": "effective masses", "method": {"name": "r²SCAN without spin–orbit coupling or phonons, as the bare bands' conductivity masses, averaged over each edge's carriers at 300 K", "program": "The DFT code and BoltzTraP2 26.3.1", "known_error": "We have no test on magnets or on bands as narrow as its holes', whose masses depend strongly on the functional, and whose real carriers often hop as small polarons."}, "notes": ["A carrier's mass is the harmonic mean over directions.", "The distance to the next band is the least at one k-point, among the states within 0.1 eV of the edge.", "A density-of-states mass is that of one band with both spins which would hold as many carriers.", "Spin–orbit coupling on its heavy atoms can change the masses markedly.", "The moments are held in their order, which a real crystal may have lost at 300 K. Another order, even of nearly the same energy, can halve or double a heavy mass.", "Coordinates of k are in the reciprocal axes of the conventional cell.", "The remaining notes are on the crystal's structure and ground state.", "The gap in r²SCAN is typically 20 to 30% too narrow, by our tests.", "r²SCAN can choose the wrong magnetic order, or give one to a crystal that really has none."], "caution": "Some of these results are doubtful; see the notes after them.", "values": {"electron_mass_mₑ": 0.74, "electron_masses_by_direction_mₑ": {"at 6° from [111]": 0.72, "across that direction": 0.75}, "electron_density_of_states_mass_mₑ": 0.68, "effective_density_of_conduction_states_at_300_K_per_cm3": 1.4e+19, "conduction_bottom_at": "Γ", "distance_to_the_next_conduction_band_of_its_spin_eV": 0.31, "distance_to_the_conduction_bottom_of_the_other_spin_eV": 0.0, "hole_mass_mₑ": 8.6, "hole_masses_by_direction_mₑ": {"at 11° from [111]": 4.6, "at 14° from c": 12, "at 12° from [1−10]": 21}, "hole_density_of_states_mass_mₑ": 6.2, "effective_density_of_valence_states_at_300_K_per_cm3": 3.9e+20, "valence_top_at": "zone-boundary point k = (0, 0, 0.5)", "distance_to_the_next_valence_band_of_its_spin_eV": 0.0, "distance_to_the_valence_top_of_the_other_spin_eV": 0.04}, "structure": {"cell": {"a": 9.745, "b": 9.745, "c": 9.749, "alpha": 109.39, "beta": 109.36, "gamma": 109.35}, "sites": [["La", "1a", 0, 0, 0], ["La", "1a", 0.0005, 0.5007, 0.4927], ["La", "1a", 0.2488, 0.7742, 0.0276], ["La", "1a", 0.2489, 0.2748, 0.5248], ["La", "1a", 0.2789, 0.0292, 0.8045], ["La", "1a", 0.4693, 0.7459, 0.7748], ["La", "1a", 0.4973, 0.0503, 0.551], ["La", "1a", 0.5256, 0.3094, 0.2746], ["La", "1a", 0.7203, 0.5273, 0.7506], ["La", "1a", 0.7492, 0.776, 0.5222], ["La", "1a", 0.7522, 0.2866, 0.0269], ["La", "1a", 0.7782, 0.0241, 0.3004], ["La", "1a", 0.9761, 0.2516, 0.7779], ["Gd", "1a", 0.0293, 0.8047, 0.2744], ["Gd", "1a", 0.2201, 0.5291, 0.2443], ["Gd", "1a", 0.5002, 0.5598, 0.0589], ["O", "1a", 0.0102, 0.0403, 0.2595], ["O", "1a", 0.0168, 0.0185, 0.7565], ["O", "1a", 0.0198, 0.2902, 0.5615], ["O", "1a", 0.2115, 0.7495, 0.7576], ["O", "1a", 0.2297, 0.509, 0.9939], ["O", "1a", 0.2297, 0.0236, 0.5431], ["O", "1a", 0.2631, 0.5182, 0.4894], ["O", "1a", 0.2766, 0.0447, 0.0642], ["O", "1a", 0.282, 0.7966, 0.2931], ["O", "1a", 0.4762, 0.5417, 0.2919], ["O", "1a", 0.4799, 0.2653, 0.489], ["O", "1a", 0.4875, 0.5051, 0.8005], ["O", "1a", 0.5063, 0.3136, 0.0145], ["O", "1a", 0.5165, 0.8081, 0.0539], ["O", "1a", 0.5218, 0.0123, 0.788], ["O", "1a", 0.7129, 0.0063, 0.5111], ["O", "1a", 0.7232, 0.7881, 0.768], ["O", "1a", 0.7372, 0.2401, 0.2523], ["O", "1a", 0.762, 0.313, 0.7924], ["O", "1a", 0.7763, 0.7546, 0.2736], ["O", "1a", 0.7856, 0.5458, 0.5358], ["O", "1a", 0.9806, 0.7382, 0.0068], ["O", "1a", 0.9862, 0.5534, 0.2656], ["O", "1a", 1.0008, 0.2607, 0.0472]], "relaxed_in": "r²SCAN", "starting_structure": "a guess, made by putting other elements into another crystal's structure, and relaxing or resizing it with learned potentials"}, "ground_state": {"method": "r²SCAN", "program": "dft", "energy_above_hull_meV_per_atom": 10, "magnetic_order": "ferrimagnetic", "kind_of_order_is_decided_in_this_method": false}, "notes_on_the_results": {"notes": ["HSE06 puts the valence top at zone-boundary point k = (0.5, −0.5, 0.5), so the holes' masses may differ from these.", "The remaining notes are on the crystal's structure and ground state.", "The magnetic order is undecided, since the lowest states are too close to rank with confidence."]}, "run_times": {"this_property": ["r²SCAN single point with band energies, 9 runs (40 atoms, 4×4×4 k-mesh, spin-polarised): from 2.2 min (bands at 1 k-point) to 8.3 min (bands at 160 k-points) on 16 vCPUs (AMD EPYC), summing to 58 min.", "BoltzTraP2, band interpolation and Boltzmann transport (40 atoms, 42 bands, 433 irreducible k-points): 16 s on 4 vCPUs (Intel Xeon).", "Together these used 15 vCPU-hours."]}}